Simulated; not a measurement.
{"property": "binding of a point defect to a dislocation", "host": "Ta", "host_structure": "bcc", "dislocation": "1/2⟨111⟩ screw dislocation", "burgers_vector": "1/2⟨111⟩, 2.84 Å long", "line": "⟨111⟩", "defect": "Os in place of Ta", "series": ["Substitutes for Ta, and its vacancy, at the 1/2⟨111⟩ screw dislocation in Ta, by defect", "Os in place of Ta at the dislocations of Ta, by dislocation", "Substitutional Os at the 1/2⟨111⟩ screw dislocation in bcc elements, by host"], "definition": "The defect's energy in the perfect crystal less that at its best place found at the core, each over the same cell without it, so that a positive value means attraction. The defect is defined by the atoms added and removed, and may take any shape.", "cell": "A periodic cell of 405 atoms, 8.5 Å long along the line, has two straight dislocations of opposite sign. Each lies 20 Å from the nearest other, and the cell was strained to cancel its mean normal stresses across the line, which leaves shear stresses of up to 0.2 GPa. One dislocation takes the defect.", "method": "Plane-wave PAW DFT in our DFT code, at 0 K, with no vibrations or spin–orbit coupling. Every run has a cutoff of 330 eV (the middle of its fade, and below the program's default for many elements), with our DFT code's larger frozen core for Ta, and Gaussian smearing of 0.25 eV. PBEsol relaxed the structures, at its own lattice. The values in r²SCAN and RPBE are single points on those, scaled to each one's own volume. Each supercell's energy follows our DFT code's search for lower electronic states, magnetic ones included. The reference is a perfect supercell of 216 atoms with the same length along the line. Forces are under 0.02 eV/Å, with the atoms over 11 Å across the line from the defect held, on a 1×1×2 k-mesh that is shifted by a quarter step. Half-shifted meshes of 2×2×7 and 3×3×7 in the two cells, run from the same moments with no new search, change PBEsol's binding by -0.01 eV, which is added to each method's value. They also decide between places within 0.08 eV.", "search": "At the core the learned potential PET-MAD made 29 relaxations, from unlike sites and from random leaps. DFT relaxed 5 structures: the lowest of those and some sites picked for their strain or bonding. The perfect crystal was searched likewise, with 1 in DFT.", "known_errors": "This kind of calculation narrowly missed its check against measurements. r²SCAN gave 9 of 13 bindings within a factor of 1.5 (median error 18%), while H in Al, N in Fe, O in Ta and Ag in Al were 36 to 70% too weak. Differences between like cases had 13 of 16 signs right, but a median error of 53%, where 50% was allowed. That covers only the hosts Al, Fe, Ni, Cu, Ag, Ta and W. In a test with embedded-atom potentials, this cell bound a vacancy 1% more strongly in W and 7% more strongly in Fe than a cell over twice as wide. In 5 DFT repeats, a line at least half as long again changed the binding by 0.015 eV (3%) on average. In 11 random cases, a search twice as wide and from another seed changed none by over 0.03 eV (3%). On nine bindings in Al, Cu, Mo and W, eight of them in smaller cells, r²SCAN in VASP differed by 0.012 eV (2%) on average, and by at most 0.035 eV (9%). On 27 in Al, Nb and Ta it differed by 0.029 eV (4%) on average, and most for Fe, whose moments differed too: by 0.12 eV (14%) in Ta, and by 0.23 eV in Nb, where our DFT code found no binding. In 58 tests of r²SCAN, PBEsol and RPBE on small cells, these settings gave forces within 0.5% of those at 600 eV with the default cores.", "doubts": ["Some of these results are doubtful; see the notes after them."], "binding_energy_eV": {"PBEsol": -0.06, "r²SCAN": -0.05, "RPBE": -0.03}, "agreement": "At least one is within 0.03 eV of zero, so the sign is unsure. They span 0.03 eV, or 64% of their mean size.", "by_place": {"about": "PBEsol's binding at each unlike place that it relaxed, on the relaxations' mesh, plus the finer meshes' change of the best place's binding. So the other rows can be 0.1 eV off.", "columns": ["x from the core's middle (Å)", "y", "the clean site's volume (% over the crystal's)", "nearest atoms", "binding (eV)"], "rows": [[-1.6, -5.6, -0.3, "14 Ta at 2.72–3.40 Å", -0.06], [-9.6, -10.2, 0.1, "14 Ta at 2.77–3.31 Å", -0.02, "between the dislocations"], [-5.6, -3.3, 0.6, "14 Ta at 2.73–3.40 Å", -0.11], [2.6, 1.5, 0.6, "12 Ta at 2.70–3.31 Å", -0.21], [-0.2, 1.5, 2.5, "12 Ta at 2.71–3.35 Å", -0.45]]}, "structures_in_PBEsol": {"about": "Of the main states. Atoms are given in Å from the guest, with z along the line, and at the core y normal to {110}. The crystal's nearest neighbours are 2.84 Å apart. A Löwdin charge depends on its basis, and suits only a comparison of the two places.", "clean_core": {"atoms_unlike_the_crystal's_by_common_neighbour_analysis_in_2.84_ang_of_line": {"other": 3}}, "at_the_core": {"ang_from_the_core's_middle": 5.8, "clean_site's_Voronoi_volume_percent_over_the_crystal's": -0.3, "nearest_atoms": "14 Ta at 2.72–3.40 Å", "ang_off_its_site": 0.01, "host_atoms_that_moved_over_0.3_bonds": 0, "Lowdin_charge_e": 0.25, "moment_added_to_the_cell_muB": 0.0, "atoms": ["Os 0.00 0.00 0.00", "Ta 1.33 2.23 -0.82", "Ta -1.31 2.28 0.77", "Ta 1.32 -2.26 -0.84", "Ta -1.31 -2.26 0.87", "Ta -0.01 0.01 2.80", "Ta 0.01 0.00 -2.80", "Ta -2.62 0.01 -1.09", "Ta 2.65 0.00 1.12", "Ta 2.70 0.00 -1.71", "Ta -2.69 0.02 1.74", "Ta -1.33 -2.32 -1.96", "Ta 1.34 2.30 2.01", "Ta 1.35 -2.32 1.99", "Ta -1.33 2.35 -2.08"]}, "in_the_perfect_crystal": {"nearest_atoms": "14 Ta at 2.78–3.30 Å", "ang_off_its_site": 0.0, "host_atoms_that_moved_over_0.3_bonds": 0, "Lowdin_charge_e": 0.25, "moment_added_to_the_cell_muB": 0.0, "atoms": ["Os 0.00 0.00 0.00", "Ta -1.31 -2.27 0.93", "Ta 1.31 -2.27 -0.93", "Ta 1.31 2.27 -0.93", "Ta -1.31 2.27 0.93", "Ta -2.62 0.00 -0.93", "Ta 2.62 0.00 0.93", "Ta 0.00 0.00 2.80", "Ta 0.00 0.00 -2.80", "Ta -1.34 -2.33 -1.91", "Ta 1.34 2.33 1.91", "Ta 1.34 -2.33 1.91", "Ta -1.34 2.33 -1.91", "Ta -2.69 0.00 1.91", "Ta 2.69 0.00 -1.91"]}}, "notes_on_the_results": {"doubts": ["The defect is hardly bound or is repelled, so the value is only that of the best place tried, 6 Å from the core's middle, and would tend to zero farther out."]}, "run_times": ["PBEsol relaxation of the host alone in the dipole's cell, with a search for lower electronic states, in our DFT code (405 atoms): 93 s on one H100.", "a search of a defect's sites and shapes, with the learned potential PET-MAD, 2 runs (216 to 405 atoms): 63 to 65 s each on 16 vCPUs (Intel Xeon).", "PBEsol relaxation of the defect in the dipole's cell, with a search for lower electronic states, in our DFT code, 5 runs (405 atoms): 83 to 89 s each on one H100.", "PBEsol single point of the host alone in the dipole's cell, on a finer mesh, in our DFT code (405 atoms): 29 s on one H200.", "PBEsol single point of the defect in the dipole's cell, on a finer mesh, in our DFT code, 2 runs (405 atoms): 27 s each on one H100.", "r²SCAN single point of the defect in the dipole's cell, with a search for lower electronic states, in our DFT code (405 atoms): 124 s on one H100.", "r²SCAN single point of the host alone in the dipole's cell, with a search for lower electronic states, in our DFT code (405 atoms): 117 s on one H200.", "RPBE single point of the defect in the dipole's cell, with a search for lower electronic states, in our DFT code (405 atoms): 69 s on one H100.", "RPBE single point of the host alone in the dipole's cell, with a search for lower electronic states, in our DFT code (405 atoms): 63 s on one H200.", "PBEsol relaxation of the host alone in the perfect supercell, with a search for lower electronic states, in our DFT code (216 atoms): 680 s on 16 vCPUs (AMD EPYC).", "PBEsol relaxation of the defect in the perfect supercell, with a search for lower electronic states, in our DFT code (216 atoms): 29 s on one H100.", "PBEsol single point of the host alone in the perfect supercell, on a finer mesh, in our DFT code (216 atoms): 20 s on one H200.", "PBEsol single point of the defect in the perfect supercell, on a finer mesh, in our DFT code (216 atoms): 18 s on one H100.", "r²SCAN single point of the defect in the perfect supercell, with a search for lower electronic states, in our DFT code (216 atoms): 41 s on one H100.", "r²SCAN single point of the host alone in the perfect supercell, with a search for lower electronic states, in our DFT code (216 atoms): 1,587 s on 16 vCPUs (AMD EPYC).", "RPBE single point of the defect in the perfect supercell, with a search for lower electronic states, in our DFT code (216 atoms): 25 s on one H100.", "RPBE single point of the host alone in the perfect supercell, with a search for lower electronic states, in our DFT code (216 atoms): 688 s on 16 vCPUs (AMD EPYC)."]}